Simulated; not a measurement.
{"material": "amorphous Si₆₃Al₂₉Mg₈ oxide", "family": "silicate, aluminate and oxynitride glasses", "design": {"Al": 29, "Mg": 8, "Sr": 0, "La": 0, "Y": 0, "Sc": 0, "Ta": 0, "Ti": 0, "nitrogen": 0}, "nominal_atomic_percent": {"Si": 22.7, "Al": 10.45, "Mg": 2.88, "O": 63.96}, "method": "One small cell of this glass, which a learned potential quenched from the melt. r²SCAN in the DFT code relaxed the atoms without spin, in a cell whose volume the potential had set, and HSE06 was run on the result. A gap lies between a cell's highest filled and lowest empty levels at Γ, so tail and defect states count. The formation energy is from the elements' crystals and O₂ and N₂ molecules, with no correction. The quench is many orders of magnitude faster than any real melt's, and the glass has no hydrogen or pores, so a deposited film may be denser or lighter. This composition may crystallise or unmix when it is really melted.", "check_against_measurements": "None of these values has been checked against measurements.", "atoms_in_the_cell": {"Al": 8, "Mg": 2, "O": 50, "Si": 18}, "shows_crystalline_order": false, "formation_energy_ev_per_atom": -2.949, "r2scan_gap_ev": 4.395, "hse06_gap_ev": 5.484, "relaxation": {"converged": true, "steps": 7, "energy_change_ev": -0.093, "largest_force_left_ev_per_angstrom": 0.029}, "structure_from_the_learned_potential": {"cubic_cell_side_angstrom": 10.301, "positions_angstrom": {"Al": [[0.235, 8.319, 6.683], [1.72, 5.569, 10.269], [4.186, 8.57, 5.081], [0.503, 2.006, 3.789], [7.56, 10.018, 2.389], [7.194, 8.692, 0.013], [3.09, 5.805, 6.032], [8.3, 0.354, 7.143]], "Mg": [[3.171, 7.804, 8.339], [7.25, 3.407, 8.452]], "O": [[5.882, 8.896, 9.164], [4.048, 3.911, 2.475], [8.982, 10.293, 8.69], [5.44, 7.975, 4.037], [2.875, 7.283, 4.854], [2.394, 1.044, 9.002], [7.2, 3.899, 1.392], [6.494, 8.757, 1.687], [8.382, 9.898, 0.784], [9.577, 6.893, 7.372], [0.878, 5.255, 8.822], [8.314, 2.14, 7.242], [4.602, 8.388, 6.826], [1.394, 5.891, 6.31], [1.68, 7.936, 2.523], [9.646, 2.239, 5.057], [1.675, 8.495, 7.475], [0.238, 1.111, 0.271], [6.997, 1.335, 2.289], [0.859, 5.758, 3.743], [6.272, 6.253, 2.146], [3.69, 5.834, 7.774], [2.37, 9.755, 0.769], [7.007, 7.366, 7.329], [3.173, 1.257, 6.529], [2.158, 2.029, 4.24], [3.682, 10.097, 4.497], [2.793, 3.43, 7.865], [7.993, 5.125, 8.516], [3.364, 4.42, 10.205], [0.214, 0.277, 3.519], [8.231, 7.498, 9.678], [2.419, 7.217, 10.259], [0.345, 8.159, 4.774], [0.669, 2.038, 7.337], [0.133, 3.315, 2.741], [9.49, 9.744, 6.092], [6.752, 9.979, 6.884], [8.715, 5.356, 2.901], [5.224, 2.432, 0.616], [7.86, 1.963, 10.146], [9.733, 4.299, 6.752], [6.309, 4.276, 3.826], [2.618, 2.113, 1.037], [5.389, 3.788, 8.485], [4.702, 2.275, 4.524], [8.3, 9.283, 3.745], [4.134, 7.853, 1.717], [3.987, 4.766, 5.03], [0.63, 5.349, 1.233]], "Si": [[6.797, 2.379, 1.101], [0.288, 5.495, 7.378], [3.414, 1.318, 4.906], [4.737, 3.811, 3.992], [10.289, 4.893, 2.62], [6.062, 8.691, 7.54], [9.709, 9.56, 4.42], [1.875, 0.908, 0.224], [7.165, 4.969, 2.617], [9.036, 0.737, 10.095], [1.474, 7.216, 3.946], [3.832, 3.183, 1.049], [3.946, 4.363, 8.518], [5.543, 7.658, 2.487], [8.111, 6.666, 8.319], [9.708, 2.716, 6.554], [2.641, 8.229, 1.244], [2.253, 1.916, 7.653]]}}, "structure_relaxed_by_dft": {"cubic_cell_side_angstrom": 10.301, "positions_angstrom": {"Al": [[0.268, 8.327, 6.705], [1.702, 5.569, 10.28], [4.188, 8.578, 5.077], [0.527, 2.001, 3.812], [7.564, 10.024, 2.396], [7.202, 8.691, 0.001], [3.08, 5.782, 6.04], [8.29, 0.367, 7.114]], "Mg": [[3.14, 7.813, 8.311], [7.256, 3.425, 8.418]], "O": [[5.899, 8.931, 9.146], [4.012, 3.886, 2.481], [8.912, 10.269, 8.683], [5.442, 7.971, 4.033], [2.888, 7.268, 4.849], [2.422, 1.055, 9.006], [7.164, 3.905, 1.37], [6.499, 8.758, 1.687], [8.383, 9.904, 0.788], [9.595, 6.91, 7.411], [0.866, 5.229, 8.839], [8.354, 2.154, 7.255], [4.605, 8.394, 6.83], [1.402, 5.98, 6.373], [1.681, 7.919, 2.521], [9.636, 2.183, 5.064], [1.669, 8.637, 7.525], [0.225, 1.1, 0.232], [6.986, 1.338, 2.29], [0.841, 5.757, 3.776], [6.266, 6.258, 2.134], [3.688, 5.834, 7.79], [2.342, 9.748, 0.76], [7.022, 7.393, 7.338], [3.22, 1.22, 6.54], [2.167, 2.072, 4.302], [3.666, 10.088, 4.47], [2.825, 3.425, 7.817], [8.056, 5.112, 8.462], [3.338, 4.399, 10.197], [0.26, 0.27, 3.531], [8.203, 7.45, 9.705], [2.412, 7.221, 10.253], [0.369, 8.174, 4.789], [0.704, 2.014, 7.31], [0.137, 3.31, 2.76], [9.501, 9.741, 6.098], [6.737, 10.0, 6.834], [8.696, 5.335, 2.888], [5.189, 2.403, 0.632], [7.837, 1.965, 10.136], [9.813, 4.293, 6.677], [6.284, 4.274, 3.807], [2.579, 2.102, 1.058], [5.4, 3.804, 8.512], [4.717, 2.252, 4.514], [8.308, 9.303, 3.759], [4.134, 7.874, 1.712], [3.964, 4.737, 5.035], [0.637, 5.368, 1.267]], "Si": [[6.772, 2.373, 1.095], [0.278, 5.499, 7.399], [3.424, 1.312, 4.917], [4.724, 3.788, 3.993], [10.281, 4.886, 2.646], [6.071, 8.713, 7.527], [9.726, 9.574, 4.429], [1.863, 0.903, 0.203], [7.143, 4.963, 2.603], [9.011, 0.731, 10.074], [1.475, 7.213, 3.958], [3.807, 3.167, 1.053], [3.949, 4.358, 8.516], [5.543, 7.662, 2.483], [8.107, 6.66, 8.312], [9.741, 2.702, 6.544], [2.631, 8.223, 1.243], [2.285, 1.904, 7.636]]}}, "run_times": ["a learned potential's quench at 7 K/ps in LAMMPS, 4 melts to a run, 4 runs (400 to 402 atoms): 2,722 to 4,129 s each on 4 vCPUs (AMD EPYC, Intel Xeon).", "a learned potential's quench of 6 small cells in LAMMPS (78 atoms): 237 s on 4 vCPUs (AMD EPYC).", "r²SCAN relaxation, 6 runs (78 to 80 atoms): 17 to 96 s each on 16 vCPUs (AMD EPYC, Intel Xeon).", "r²SCAN single point, 6 runs (78 to 80 atoms): 8 to 22 s each on 16 vCPUs (Intel Xeon).", "HSE06 single point, 6 runs (78 to 80 atoms): 12 to 68 s each on 16 vCPUs (AMD EPYC, Intel Xeon)."]}